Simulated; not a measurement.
{"material": "R-3m B(01-12) on Pna2₁ CdP₂(010)", "family": "junctions of semiconductors and insulators", "design": {"substrate": "CdP2", "film": "B", "fit": 1}, "method": "One abrupt interface between two stoichiometric slabs in vacuum, at 0 K, with the film strained to the substrate. Indices are on the axes of each space group's standard setting. Each crystal was relaxed beforehand in r²SCAN+rVV10 in VASP. The learned potential PET-MAD ranked its faces and endings, and with D3 chose the arrangement, and but for magnetic metals and some other magnets set the film's thinning and inner displacements and each slab's far face, which DFT holds as they are. r²SCAN+rVV10 in our DFT code (PAW, 480 eV, dipole correction) relaxed up to 6 Å on each side of the interface, and the same atoms of each slab alone, for up to three pairs of endings. The values are those of the pair with the highest work of separation less the cost of its two cuts, which is the potential's less what the bare slabs gain in DFT. Band edges are those of the unstrained bulk crystals in HSE06, plus any spin–orbit shift from r²SCAN in VASP, lined up by the atoms' potentials in each slab's middle, and followed to the interface along any field there.", "check_against_measurements": {"summary": "The valence offsets were compared with published measurements on 103 pairs, whatever face was measured, and the conduction offsets on 40, many of them derived from measured gaps. They were 0.91 and 0.93 eV off (root mean square). Half of the valence offsets were within 0.38 eV, but 19 missed by over 1 eV, and the worst by 3.9 eV. Sorted afterwards, those with a face that is said to be made neutral by a partly filled plane, or with a warning of a field, did no better than predicting no change, and those with a gap of over 6 eV were about 1.2 eV off. The work and the dipole are unchecked. About a fifth of the library was added after this comparison: most of its magnets, ordered alloys and semimetals, every crystal of over 24 atoms, and those with Pr, Nd or a noble gas.", "properties": {"valence offset": {"bar": "missed, with a mean error in a change of 0.92 eV, against a bar of 0.35 and 1.76 for predicting no change", "least_change_taken_as_resolved": "0.95 eV"}, "conduction offset": {"bar": "missed, with a mean error in a change of 0.70 eV, against a bar of 0.35 and 1.42 for predicting no change", "least_change_taken_as_resolved": "0.95 eV"}}}, "known_limit": "Our DFT code often warns that a k-mesh, which is shifted off Γ, lacks the crystal's symmetry. For 107 bulk crystals with that warning, the HSE06 gaps were within 0.1 eV of VASP's. Its effect on the slabs is untested.", "warnings": ["Nothing tests how far the two crystals would react in time, or whether this interface could be grown. Other faces, endings or oxygen contents can give very different values."], "caution": "Some of these results are doubtful; see the notes after them.", "substrate": {"formula": "CdP2", "space_group": "Pna2_1", "lattice_lengths_A": [9.919, 5.402, 5.17], "face": "(010)", "cells_in_the_ending": 1, "outer_planes_before_relaxing": "Cd, P at 0.9 Å, P at 1.8 Å, CdP at 2.6 Å (the cut goes through a plane of P₂, and leaves it partly filled, with P)", "on_the_relaxed_bare_face": "each element's outermost atom lies at a depth of 0.0 Å for Cd and 0.3 Å for P", "hse06_gap_eV": 2.12, "r2scan_rvv10_gap_without_spin_orbit_coupling_eV": 1.6, "spin_orbit_coupling_included": true, "bare_ionisation_energy_eV": 4.51, "bare_electron_affinity_eV": 2.39}, "film": {"formula": "B", "space_group": "R-3m", "lattice_lengths_A": [4.896, 4.896, 12.508], "face": "(01-12)", "cells_in_the_ending": 1, "outer_planes_before_relaxing": "B, B₂ at 0.4 Å, B₂ at 1.0 Å, B₂ at 1.6 Å", "note": "The lattice lengths are the unstrained crystal's, and the bare levels the strained film's.", "hse06_gap_eV": 2.05, "r2scan_rvv10_gap_without_spin_orbit_coupling_eV": 1.59, "spin_orbit_coupling_included": false, "bare_ionisation_energy_eV": 5.58, "bare_electron_affinity_eV": 3.52}, "fit": "2 cells of B(01-12) on 1 of CdP₂(010), with [01-1-1] along [001], in 51.3 Å² and 162 atoms; the film is strained by +2.6% and +1.3% in the plane and −0.7% along its normal", "values": {"valence_offset_eV": 0.44, "conduction_offset_eV": 0.37, "work_of_separation_J_per_m2": 2.31, "shortest_distance_across_A": 1.94, "interface_dipole_eV": 1.5, "alignment": "staggered (type II), with the lower conduction edge in CdP₂ and the higher valence edge in B"}, "standard_errors": {}, "definitions": {"valence_offset_eV": "The film's valence edge less the substrate's.", "conduction_offset_eV": "The film's conduction edge less the substrate's.", "work_of_separation_J_per_m2": "The energy to part the interface into two relaxed slabs, with the film still strained.", "shortest_distance_across_A": "The shortest distance between an atom of the substrate and one of the film.", "interface_dipole_eV": "How far joining raises the film's levels against the substrate's, from where a common vacuum level puts them."}, "search": ["the learned potential PET-MAD, with D3's dispersion, relaxed 32 placings, and has a work of separation of 2.68 J/m² for this one", "CdP₂ ends, before relaxing and in one cell of its face, in Cd, P at 0.9 Å, P at 1.8 Å, CdP at 2.6 Å (the cut goes through a plane of P₂, and leaves it partly filled, with P)", "B ends, before relaxing and in one cell of its face, in B, B₂ at 0.4 Å, B₂ at 1.0 Å, B₂ at 1.6 Å"], "other_endings": [], "bonding": "shortest distance across 1.94 Å (B–P, the film's atom first); contacts within 1.17 times their covalent radii and 0.7 Å of both atoms' shortest: B–P 7.8 per nm² at 1.94–2.11 Å, B–Cd 7.8 per nm² at 2.30–2.63 Å", "structure": {"cell_A": [[5.17, 0.0, 0.0], [0.0, 9.919, 0.0], [0.0, 0.0, 50.4]], "symbols": "Cd P P P Cd P P Cd P P Cd P P Cd P P Cd P P Cd P P Cd P P Cd P P Cd P P Cd P P Cd P P Cd P P P Cd B B B B B B B B B B B B B B B B B B B B B B B B B B B B B B B B B B B B B B B B B B B B B B B B B B B B B B B B B B B B B B B B B B B B B B B B B B B B B B B B B B B B B B B B B B B B B B B B B B B B B B B B B B B B B B B B B B B B B B B B", "substrate_atoms": 42, "positions_from_the_learned_potential_A": [[5.04, 1.21, 7.28], [3.16, 9.59, 7.7], [1.86, 1.17, 8.76], [4.42, 8.57, 9.16], [2.39, 3.35, 9.93], [0.7, 9.91, 10.21], [0.67, 5.18, 10.32], [2.64, 8.37, 11.04], [4.42, 3.81, 11.38], [1.77, 6.15, 11.93], [5.16, 1.51, 12.18], [3.34, 4.93, 12.89], [3.36, 9.86, 13.11], [0.0, 6.48, 13.79], [1.79, 1.19, 14.01], [4.38, 8.73, 14.65], [2.59, 3.44, 14.87], [0.77, 0.06, 15.56], [0.77, 5.02, 15.81], [2.59, 8.4, 16.49], [4.38, 3.77, 16.72], [1.79, 6.15, 17.35], [0.0, 1.52, 17.57], [3.36, 4.9, 18.26], [3.36, 9.86, 18.51], [0.0, 6.48, 19.19], [1.79, 1.19, 19.42], [4.38, 8.73, 20.05], [2.59, 3.44, 20.28], [0.84, 0.03, 21.0], [0.78, 5.02, 21.09], [2.77, 8.44, 22.09], [4.35, 3.83, 22.01], [1.8, 6.13, 22.6], [5.13, 1.64, 22.79], [3.22, 4.78, 23.58], [3.27, 1.34, 24.73], [0.04, 6.06, 24.45], [1.13, 1.11, 25.05], [3.76, 8.83, 24.59], [0.82, 8.89, 24.98], [1.96, 4.79, 26.06], [4.72, 7.48, 43.12], [3.35, 6.67, 42.8], [3.35, 8.29, 42.79], [4.81, 5.89, 42.25], [4.8, 9.07, 42.24], [0.65, 7.48, 41.8], [2.29, 7.48, 41.72], [3.29, 8.95, 41.2], [3.29, 6.01, 41.2], [4.88, 8.35, 40.58], [4.88, 6.61, 40.57], [3.34, 7.48, 40.19], [2.27, 5.0, 39.85], [0.73, 9.08, 39.46], [0.73, 5.88, 39.46], [2.34, 8.5, 38.81], [2.34, 6.44, 38.81], [3.34, 0.04, 38.35], [5.04, 5.0, 38.23], [0.88, 6.46, 37.77], [0.87, 8.52, 37.77], [2.46, 5.87, 37.11], [2.46, 9.08, 37.1], [0.92, 4.99, 36.74], [5.02, 7.49, 36.36], [3.48, 6.6, 35.99], [3.48, 8.36, 35.98], [5.06, 6.02, 35.32], [5.07, 8.92, 35.32], [0.9, 7.48, 34.86], [2.6, 7.48, 34.74], [3.61, 8.94, 34.28], [3.6, 6.04, 34.28], [0.02, 8.35, 33.62], [0.01, 6.6, 33.62], [3.65, 7.47, 33.25], [2.58, 5.01, 32.87], [1.04, 9.08, 32.5], [1.04, 5.88, 32.49], [2.62, 8.5, 31.83], [2.63, 6.44, 31.83], [3.62, 0.04, 31.38], [0.16, 5.0, 31.26], [1.16, 6.44, 30.8], [1.17, 8.51, 30.81], [2.76, 5.87, 30.14], [2.77, 9.07, 30.16], [1.22, 4.99, 29.78], [0.17, 7.44, 29.41], [3.76, 6.61, 29.01], [3.81, 8.34, 29.06], [0.16, 6.03, 28.34], [0.23, 8.91, 28.43], [1.2, 7.46, 27.88], [2.87, 7.52, 27.78], [3.91, 9.08, 27.48], [3.84, 6.01, 27.33], [0.27, 8.4, 26.76], [0.19, 6.65, 26.67], [3.89, 7.69, 26.34], [4.72, 2.52, 43.12], [3.35, 1.71, 42.8], [3.35, 3.33, 42.79], [4.81, 0.94, 42.25], [4.8, 4.11, 42.24], [0.65, 2.52, 41.8], [2.29, 2.52, 41.72], [3.29, 3.99, 41.2], [3.29, 1.05, 41.2], [4.88, 3.39, 40.58], [4.88, 1.65, 40.57], [3.34, 2.52, 40.19], [2.27, 0.04, 39.85], [0.73, 4.12, 39.46], [0.73, 0.92, 39.46], [2.34, 3.54, 38.81], [2.34, 1.48, 38.81], [3.34, 5.0, 38.35], [5.04, 0.04, 38.23], [0.88, 1.5, 37.77], [0.87, 3.56, 37.77], [2.46, 0.91, 37.11], [2.46, 4.12, 37.1], [0.92, 0.03, 36.74], [5.02, 2.53, 36.36], [3.48, 1.64, 35.99], [3.48, 3.4, 35.98], [5.06, 1.06, 35.32], [5.07, 3.96, 35.32], [0.9, 2.52, 34.86], [2.6, 2.52, 34.74], [3.61, 3.98, 34.28], [3.6, 1.08, 34.28], [0.02, 3.39, 33.62], [0.01, 1.64, 33.62], [3.65, 2.51, 33.25], [2.58, 0.05, 32.87], [1.04, 4.12, 32.5], [1.04, 0.92, 32.49], [2.62, 3.54, 31.83], [2.63, 1.48, 31.83], [3.62, 5.0, 31.38], [0.16, 0.04, 31.26], [1.18, 1.48, 30.81], [1.17, 3.55, 30.81], [2.78, 0.92, 30.16], [2.76, 4.12, 30.15], [1.24, 0.04, 29.76], [0.19, 2.54, 29.43], [3.84, 1.65, 29.07], [3.79, 3.38, 29.03], [0.27, 1.08, 28.43], [0.19, 3.97, 28.37], [1.23, 2.53, 27.9], [2.92, 2.47, 27.8], [3.9, 3.99, 27.34], [3.95, 0.92, 27.48], [0.24, 3.37, 26.69], [0.33, 1.64, 26.73], [3.93, 2.31, 26.35]], "relaxed_positions_A": [[5.04, 1.21, 7.28], [3.16, 9.59, 7.7], [1.86, 1.17, 8.76], [4.42, 8.57, 9.16], [2.39, 3.35, 9.93], [0.7, 9.91, 10.21], [0.67, 5.18, 10.32], [2.64, 8.37, 11.04], [4.42, 3.81, 11.38], [1.77, 6.15, 11.93], [5.16, 1.51, 12.18], [3.34, 4.93, 12.89], [3.36, 9.86, 13.11], [0.0, 6.48, 13.79], [1.79, 1.19, 14.01], [4.38, 8.73, 14.65], [2.59, 3.44, 14.87], [0.77, 0.06, 15.56], [0.77, 5.02, 15.81], [2.59, 8.4, 16.49], [4.38, 3.77, 16.72], [1.79, 6.15, 17.35], [0.0, 1.52, 17.57], [3.36, 4.9, 18.26], [3.36, 9.86, 18.51], [0.0, 6.48, 19.19], [1.79, 1.19, 19.42], [4.38, 8.73, 20.05], [2.59, 3.44, 20.28], [0.83, 0.04, 21.0], [0.79, 5.02, 21.09], [2.76, 8.47, 22.07], [4.37, 3.83, 22.01], [1.84, 6.15, 22.58], [5.14, 1.64, 22.81], [3.26, 4.82, 23.58], [3.22, 1.3, 24.74], [0.13, 6.06, 24.46], [1.08, 1.12, 25.06], [3.73, 8.82, 24.61], [0.77, 8.89, 25.0], [1.95, 4.71, 26.04], [4.72, 7.47, 43.19], [3.34, 6.66, 42.87], [3.34, 8.27, 42.87], [4.8, 5.88, 42.32], [4.8, 9.05, 42.32], [0.65, 7.46, 41.87], [2.29, 7.46, 41.79], [3.29, 8.93, 41.27], [3.29, 6.0, 41.27], [4.88, 8.34, 40.65], [4.88, 6.6, 40.65], [3.34, 7.46, 40.27], [2.27, 4.98, 39.92], [0.73, 9.06, 39.53], [0.73, 5.87, 39.53], [2.33, 8.49, 38.88], [2.34, 6.43, 38.88], [3.34, 0.03, 38.42], [5.04, 4.98, 38.3], [0.88, 6.44, 37.84], [0.87, 8.5, 37.85], [2.46, 5.86, 37.18], [2.46, 9.07, 37.18], [0.92, 4.98, 36.81], [5.02, 7.47, 36.43], [3.48, 6.59, 36.06], [3.48, 8.35, 36.05], [5.06, 6.01, 35.39], [5.07, 8.91, 35.39], [0.9, 7.47, 34.94], [2.6, 7.46, 34.82], [3.61, 8.92, 34.35], [3.6, 6.02, 34.36], [0.02, 8.34, 33.69], [0.01, 6.59, 33.69], [3.65, 7.46, 33.32], [2.58, 4.99, 32.94], [1.03, 9.07, 32.57], [1.04, 5.87, 32.57], [2.62, 8.49, 31.91], [2.63, 6.43, 31.91], [3.62, 0.03, 31.45], [0.16, 4.98, 31.33], [1.16, 6.44, 30.86], [1.17, 8.5, 30.87], [2.74, 5.86, 30.2], [2.75, 9.06, 30.23], [1.2, 4.98, 29.84], [0.14, 7.43, 29.44], [3.71, 6.59, 29.05], [3.76, 8.33, 29.12], [0.11, 6.02, 28.35], [0.18, 8.91, 28.49], [1.15, 7.47, 27.93], [2.83, 7.53, 27.82], [3.87, 9.07, 27.52], [3.8, 6.04, 27.34], [0.21, 8.41, 26.8], [0.14, 6.67, 26.68], [3.84, 7.7, 26.39], [4.72, 2.51, 43.19], [3.34, 1.7, 42.87], [3.34, 3.32, 42.87], [4.8, 0.92, 42.32], [4.8, 4.09, 42.32], [0.65, 2.5, 41.87], [2.29, 2.51, 41.79], [3.29, 3.97, 41.27], [3.29, 1.04, 41.27], [4.88, 3.38, 40.65], [4.88, 1.64, 40.65], [3.34, 2.5, 40.27], [2.27, 0.02, 39.92], [0.73, 4.11, 39.53], [0.73, 0.91, 39.53], [2.33, 3.53, 38.88], [2.34, 1.47, 38.88], [3.34, 4.99, 38.42], [5.04, 0.02, 38.3], [0.88, 1.48, 37.84], [0.87, 3.54, 37.85], [2.46, 0.9, 37.18], [2.46, 4.11, 37.18], [0.92, 0.02, 36.81], [5.02, 2.51, 36.43], [3.48, 1.63, 36.06], [3.48, 3.39, 36.05], [5.06, 1.05, 35.39], [5.07, 3.95, 35.39], [0.9, 2.51, 34.94], [2.6, 2.5, 34.82], [3.61, 3.96, 34.35], [3.6, 1.06, 34.36], [0.02, 3.38, 33.69], [0.01, 1.63, 33.69], [3.65, 2.5, 33.32], [2.58, 0.03, 32.94], [1.03, 4.11, 32.57], [1.04, 0.91, 32.57], [2.62, 3.53, 31.91], [2.63, 1.47, 31.91], [3.62, 4.99, 31.45], [0.16, 0.02, 31.33], [1.18, 1.47, 30.87], [1.17, 3.53, 30.86], [2.76, 0.9, 30.22], [2.75, 4.1, 30.2], [1.2, 0.02, 29.84], [0.16, 2.53, 29.46], [3.79, 1.64, 29.13], [3.74, 3.38, 29.06], [0.22, 1.06, 28.49], [0.14, 3.95, 28.37], [1.18, 2.5, 27.95], [2.89, 2.44, 27.84], [3.85, 3.94, 27.36], [3.91, 0.91, 27.51], [0.21, 3.35, 26.69], [0.27, 1.62, 26.77], [3.89, 2.3, 26.38]], "largest_force_eV_per_A": 0.064}, "notes_on_the_results": {"warnings": ["CdP₂'s bare levels, and so the dipole, are those of its partly filled plane, and may be far from a real surface's. So may the line-up, where the crystals hardly bond.", "The joined cell has rearranged, moving an atom of Cd in CdP₂ by 3.9 Å, and another search could end elsewhere.", "The crystals have begun to react or mix, and the values include that. These atoms have lost at least half of their shortest bonds to their own crystal, and are bonded to the other: 1 Cd of CdP₂ (from P to B)."]}, "run_times": ["structure search with the learned potential PET-MAD and D3 (162 atoms): 442 s on 16 vCPUs (Intel Xeon).", "r²SCAN+rVV10 potentials and edges of a bulk crystal in our DFT code, 2 runs (12 atoms): 4 to 7 s each on 16 vCPUs (AMD EPYC).", "HSE06 band edges of a bulk crystal in our DFT code, 2 runs (12 atoms): 7 to 13 s each on 16 vCPUs (AMD EPYC, Intel Xeon).", "r²SCAN+rVV10 relaxation of a slab in our DFT code, 3 runs (42 to 162 atoms): 48 to 310 s each on 16 vCPUs (AMD EPYC, Intel Xeon).", "r²SCAN+rVV10 single point of a slab in our DFT code, 3 runs (42 to 162 atoms): 13 to 72 s each on 16 vCPUs (AMD EPYC, Intel Xeon)."]}